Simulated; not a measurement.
{"series": "Local modes of H_i in zinc-blende GaP, by charge", "what_changes": "the charge", "about": "These values are gathered from the members' own records, and the series may have further members that aren't given here. A pair of members is compared in the methods that have both. The methods disagree on it if two put it in opposite orders, each by more than any stated margin, and it's otherwise too close to tell if one is within that margin. Signs are counted likewise. A percentage is null where the mean size is within the margin. Agreement between methods doesn't show that they're right.", "quantities": [{"quantity": "the harmonic wavenumber of the highest local vibrational mode of the defect's light atoms and their neighbours, in cm⁻¹", "methods_and_checks": ["Plane-wave PAW DFT in VASP, by finite displacements, in cells of 64 to 224 sites. Each method relaxes the defect itself, on one fixed lattice. A mode counts as local only outside the host's phonon bands, so a defect with none may still vibrate faster than one whose mode lies in a gap between them. Another method's value is for the mode that is highest in r²SCAN, though it may not be that method's own highest. It's r²SCAN's value times their ratio, which may be from a smaller cell or fewer k-points. A small v is a vacancy. For modes of H, r²SCAN passed a check against 43 measured lines, mostly stretches, in Si, Ge, III–V and II–VI compounds and oxides. Taking the anharmonic fundamental where one is given, it was 3.3% off on average and 12% at worst, and its changes between defects in one host were 15% off, with the right sign in all 61 that were over 3%. Ten of those stretches have only a harmonic value, which was 5% too high on average. With the same anharmonic shifts, HSE06 was about 4% off (mostly too high), PBEsol 6% (mostly too low) and RPBE 3%."], "members": [{"member": "-1", "note": "In r²SCAN it lies 233% above the host's phonon bands. The light atom with the largest share is H (99%), which is nearest to Ga at 1.72 Å.", "r²SCAN": 1323.0, "HSE06": 1288.0, "PBEsol": 1186.0, "RPBE": 1222.0}, {"member": "+1", "note": "In r²SCAN it lies 499% above the host's phonon bands. The light atom with the largest share is H (98%), which is nearest to P at 1.42 Å and Ga at 1.87 Å.", "r²SCAN": 2382.0, "HSE06": 2442.0, "PBEsol": 2280.0, "RPBE": 2353.0}], "agreement": {"margin": 10.0, "all methods": {"on_each_member's_sign": {"agree": 2, "disagree": 0}, "on_each_pair's_order": {"agree": 1, "disagree": 0}}, "HSE06 against r²SCAN": {"on_each_member's_sign": {"agree": 2, "disagree": 0}, "on_each_pair's_order": {"agree": 1, "disagree": 0}, "mean_difference": 12.5, "mean_absolute_difference_as_percent_of_the_mean_size": 2.6, "mean_absolute_difference_in_changes_between_members_as_percent_of_their_mean_size": 9.0}, "PBEsol against r²SCAN": {"on_each_member's_sign": {"agree": 2, "disagree": 0}, "on_each_pair's_order": {"agree": 1, "disagree": 0}, "mean_difference": -120.0, "mean_absolute_difference_as_percent_of_the_mean_size": 6.5, "mean_absolute_difference_in_changes_between_members_as_percent_of_their_mean_size": 3.3}, "RPBE against r²SCAN": {"on_each_member's_sign": {"agree": 2, "disagree": 0}, "on_each_pair's_order": {"agree": 1, "disagree": 0}, "mean_difference": -65.0, "mean_absolute_difference_as_percent_of_the_mean_size": 3.5, "mean_absolute_difference_in_changes_between_members_as_percent_of_their_mean_size": 6.8}}}]}